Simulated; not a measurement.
{"material": "C2/m TaAs₂(20-1) on I4/mmm Na₄OI₂(001)", "family": "metals on semiconductors and insulators", "design": {"substrate": "Na4OI2", "film": "TaAs2", "fit": 1}, "method": "One abrupt interface between two stoichiometric slabs in vacuum, at 0 K, with the film strained to the substrate. Indices are on the axes of each space group's standard setting. Each crystal was relaxed beforehand in r²SCAN+rVV10 in VASP. The learned potential PET-MAD ranked its faces and endings, and with D3 chose the arrangement, and but for magnetic metals and some other magnets set the film's thinning and inner displacements and each slab's far face, which DFT holds as they are. r²SCAN+rVV10 in our DFT code (PAW, 480 eV, dipole correction) relaxed up to 6 Å on each side of the interface, and the same atoms of each slab alone, for up to three pairs of endings. The values are those of the pair with the highest work of separation less the cost of its two cuts, which is the potential's less what the bare slabs gain in DFT. Band edges are those of the unstrained bulk crystals in HSE06, plus any spin–orbit shift from r²SCAN in VASP, lined up by the atoms' potentials in each slab's middle, and followed to the interface along any field there.", "check_against_measurements": {"summary": "The barriers were compared with published measurements on 249 pairs, whatever face was measured and with a pair's two barriers related by its measured gap, and were 0.45 eV off for electrons and 0.53 for holes (root mean square), with the largest misses on wide gaps. Their differences between two substrates under one metal beat predicting none, though for electrons only narrowly without the gaps of over 5 eV, but those between two metals on one substrate didn't: they were 0.44 eV off against 0.38, though 70% of those measured at 0.2 eV or more had the right sign. The works were compared with those of 62 pairs, mostly from liquid drops on ceramics or glass and then raised by 28% (the median by which the solid metals' calculated surface energies exceed their liquids' measured surface tensions), and were 0.76 J/m² too high on average, most of all on nitrides, SiC and diamond, and their differences were worse than predicting none (1.04 against 0.54 J/m²). The dipole is unchecked. Where two metals' barriers were calculated to differ by 0.65 eV or more, the measured difference was typically a third of that, so a ranking of metals is the calculation's, and may not hold in real contacts. The 25 electron barriers that were calculated at 0.6 eV or less, with 1.5 eV or more for holes, were 0.5 eV too low on average. About a fifth of the library was added after this comparison: most of its magnets, ordered alloys and semimetals, every crystal of over 24 atoms, and those with Pr, Nd or a noble gas. Eleven electron barriers with those metals, seven of them Cr's, were then 0.77 eV off, or 0.43 without Cr on BN, which was 2.2 eV too low. Three more were stopped unfinished.", "properties": {"electron barrier": {"bar": "missed, with an error in a change of substrate of 0.63 eV, against a bar of 0.40 and 1.31 for predicting no change", "least_change_taken_as_resolved": "0.65 eV"}, "hole barrier": {"bar": "missed, with an error in a change of substrate of 0.80 eV, against a bar of 0.40 and 1.71 for predicting no change", "least_change_taken_as_resolved": "0.8 eV"}}, "failed": {"a barrier's change between two metals on one substrate": "an error of 0.44 eV, against a bar of 0.40 and 0.38 for predicting no change", "work of separation": "an error in a change of 1.04 J/m², against a bar of 0.45 and 0.54 for predicting no change"}}, "known_limit": "Against measurements of liquid metals on crystals with a gap, this method's works of separation did worse than predicting no change. They are those of ideal, clean faces, and can be many times the measured ones, above all on diamond, SiC and nitrides. Our DFT code often warns that a k-mesh, which is shifted off Γ, lacks the crystal's symmetry. For 107 bulk crystals with that warning, the HSE06 gaps were within 0.1 eV of VASP's. Its effect on the slabs is untested.", "warnings": ["Nothing tests how far the two crystals would react in time, or whether this interface could be grown. Other faces, endings or oxygen contents can give very different values."], "caution": "Some of these results are doubtful; see the notes after them.", "substrate": {"formula": "Na4OI2", "space_group": "I4/mmm", "lattice_lengths_A": [4.601, 4.601, 15.753], "face": "(001)", "cells_in_the_ending": 1, "outer_planes_before_relaxing": "NaI, Na₂O at 2.4 Å", "on_the_relaxed_bare_face": "each element's outermost atom lies at a depth of 0.0 Å for I, 0.2 Å for Na and 2.4 Å for O", "hse06_gap_eV": 3.72, "r2scan_rvv10_gap_without_spin_orbit_coupling_eV": 3.06, "spin_orbit_coupling_included": true, "bare_ionisation_energy_eV": 5.35, "bare_electron_affinity_eV": 1.63}, "film": {"formula": "TaAs2", "space_group": "C2/m", "lattice_lengths_A": [9.348, 3.406, 7.78], "face": "(20-1)", "cells_in_the_ending": 1, "outer_planes_before_relaxing": "As₂, Ta at 0.8 Å, Ta at 1.9 Å, As₂ at 2.6 Å", "on_the_relaxed_bare_face": "each element's outermost atom lies at a depth of 0.0 Å for As and 0.9 Å for Ta", "note": "The lattice lengths are the unstrained crystal's, and the bare levels the strained film's.", "bare_work_function_eV": 5.47}, "fit": "4 cells of TaAs₂(20-1) on 4 of Na₄OI₂(001), with [010] along [1-10], in 84.7 Å² and 156 atoms; the film is strained by −4.3% and −4.5% in the plane and +2.2% along its normal", "values": {"electron_barrier_eV": 2.93, "hole_barrier_eV": 0.79, "work_of_separation_J_per_m2": 0.27, "shortest_distance_across_A": 3.56, "interface_dipole_eV": 0.91}, "standard_errors": {}, "definitions": {"electron_barrier_eV": "The substrate's conduction edge less the Fermi level.", "hole_barrier_eV": "The Fermi level less the substrate's valence edge.", "work_of_separation_J_per_m2": "The energy to part the interface into two relaxed slabs, with the film still strained.", "shortest_distance_across_A": "The shortest distance between an atom of the substrate and one of the film.", "interface_dipole_eV": "How far joining raises the film's levels against the substrate's, from where a common vacuum level puts them."}, "search": ["the learned potential PET-MAD, with D3's dispersion, relaxed 32 placings, and has a work of separation of 0.46 J/m² for this one", "Na₄OI₂ ends, before relaxing and in one cell of its face, in NaI, Na₂O at 2.4 Å", "TaAs₂ ends, before relaxing and in one cell of its face, in As₂, Ta at 0.8 Å, Ta at 1.9 Å, As₂ at 2.6 Å"], "other_endings": [], "bonding": "shortest distance across 3.56 Å (As–Na, the film's atom first); contacts within 1.17 times their covalent radii and 0.7 Å of both atoms' shortest: none", "structure": {"cell_A": [[4.601, 4.601, 0.0], [-9.203, 9.203, 0.0], [0.0, 0.0, 50.4]], "symbols": "I Na Na Na O Na I I Na Na Na O Na I I Na Na Na O Na I I Na Na Na O Na I I Na Na Na O Na I I Na Na Na O Na I I Na Na Na O Na I I Na Na Na O Na I I Na Na Na O Na I I Na Na Na O Na I I Na Na Na O Na I I Na Na Na O Na I As As Ta Ta As As As As Ta Ta As As As As Ta Ta As As As As Ta Ta As As As As Ta Ta As As As As Ta Ta As As As As Ta Ta As As As As Ta Ta As As As As Ta Ta As As As As Ta Ta As As As As Ta Ta As As As As Ta Ta As As", "substrate_atoms": 84, "positions_from_the_learned_potential_A": [[-2.3, 6.9, 7.17], [0.0, 9.2, 7.36], [-2.29, 4.61, 9.59], [-4.61, 6.9, 9.59], [-4.6, 4.6, 9.6], [-4.6, 4.6, 11.84], [-2.3, 6.9, 11.99], [-4.6, 4.6, 15.06], [-2.3, 6.9, 15.21], [-4.6, 6.9, 17.46], [-2.3, 4.6, 17.46], [-2.3, 6.9, 17.46], [-2.3, 6.9, 19.72], [-4.6, 4.6, 19.87], [-2.3, 6.9, 22.94], [-4.6, 4.6, 23.08], [-2.3, 4.6, 25.36], [-4.58, 6.92, 25.35], [-4.59, 4.62, 25.33], [-4.6, 4.64, 27.68], [-2.27, 6.93, 27.55], [-2.3, 11.5, 7.17], [-4.6, 9.2, 7.36], [-2.29, 9.21, 9.59], [-4.61, 11.5, 9.59], [-4.6, 9.21, 9.6], [-4.6, 9.2, 11.84], [-6.9, 6.9, 11.99], [-4.6, 9.2, 15.06], [-6.9, 6.9, 15.21], [-4.6, 11.5, 17.46], [-2.3, 9.2, 17.46], [-6.9, 6.9, 17.46], [-6.9, 6.9, 19.72], [-4.6, 9.2, 19.87], [-6.9, 6.9, 22.94], [-4.6, 9.2, 23.08], [-2.28, 9.22, 25.35], [-4.6, 11.52, 25.35], [-4.58, 9.22, 25.33], [-4.56, 9.22, 27.62], [-6.86, 6.97, 27.53], [2.3, 2.3, 7.17], [-4.6, 13.8, 7.36], [-6.9, 9.21, 9.59], [-0.01, 2.3, 9.59], [-9.2, 9.21, 9.6], [0.0, 0.0, 11.84], [-6.9, 11.5, 11.99], [0.0, 0.0, 15.06], [-6.9, 11.5, 15.21], [0.0, 2.3, 17.46], [-6.9, 9.2, 17.46], [-6.9, 11.5, 17.46], [-6.9, 11.5, 19.72], [0.0, 0.0, 19.87], [-6.9, 11.5, 22.94], [0.0, 0.0, 23.08], [-6.9, 9.22, 25.35], [-0.02, 2.29, 25.35], [4.59, 4.6, 25.33], [4.58, 4.6, 27.68], [-6.92, 11.48, 27.55], [2.3, 6.9, 7.17], [0.0, 4.6, 7.36], [2.31, 4.61, 9.59], [-0.01, 6.9, 9.59], [0.0, 4.6, 9.6], [0.0, 4.6, 11.84], [-2.3, 2.3, 11.99], [0.0, 4.6, 15.06], [-2.3, 2.3, 15.21], [-0.0, 6.9, 17.46], [2.3, 4.6, 17.46], [2.3, 6.9, 17.46], [2.3, 6.9, 19.72], [0.0, 4.6, 19.87], [2.3, 6.9, 22.94], [0.0, 4.6, 23.08], [2.3, 4.59, 25.35], [-0.0, 6.91, 25.35], [-0.0, 4.59, 25.33], [-0.01, 4.58, 27.62], [2.25, 6.88, 27.55], [1.74, 4.1, 43.23], [-4.8, 10.63, 43.1], [-7.27, 10.8, 42.27], [-3.44, 9.27, 41.19], [-5.92, 9.45, 40.52], [2.51, 3.32, 40.3], [-3.27, 9.11, 38.45], [-6.34, 9.86, 38.22], [2.67, 3.16, 37.59], [-4.98, 8.51, 36.44], [-5.17, 11.0, 35.81], [0.97, 2.56, 35.58], [-4.82, 8.33, 33.74], [-5.58, 11.41, 33.5], [1.14, 2.4, 32.86], [-4.23, 10.07, 31.78], [-6.7, 10.22, 30.99], [1.68, 4.15, 30.83], [-1.72, 9.85, 43.23], [0.96, 7.18, 43.1], [-1.52, 7.35, 42.27], [2.31, 5.82, 41.19], [-0.17, 6.0, 40.52], [-0.94, 9.07, 40.3], [2.48, 5.66, 38.45], [-0.59, 6.41, 38.22], [-0.78, 8.91, 37.59], [0.77, 5.06, 36.44], [0.58, 7.55, 35.81], [-2.49, 8.31, 35.57], [0.94, 4.9, 33.74], [0.16, 7.96, 33.5], [-2.33, 8.14, 32.85], [1.53, 6.62, 31.78], [-0.94, 6.78, 30.98], [-1.74, 9.84, 30.84], [-0.57, 1.8, 43.23], [-7.1, 8.33, 43.1], [-4.97, 13.1, 42.27], [-5.74, 6.97, 41.19], [-3.62, 11.75, 40.52], [0.21, 1.02, 40.3], [-5.57, 6.81, 38.45], [-4.04, 12.16, 38.22], [0.37, 0.86, 37.59], [-2.68, 10.81, 36.44], [-7.47, 8.7, 35.81], [3.27, 4.86, 35.57], [-2.51, 10.64, 33.74], [-7.88, 9.11, 33.5], [3.45, 4.68, 32.82], [-6.55, 7.75, 31.78], [-4.41, 12.52, 30.83], [-0.56, 1.82, 30.84], [-4.02, 7.55, 43.23], [-1.35, 4.88, 43.1], [-3.82, 5.05, 42.27], [0.01, 3.52, 41.19], [-2.47, 3.7, 40.52], [-3.24, 6.77, 40.3], [0.18, 3.36, 38.45], [-2.89, 4.11, 38.22], [-3.08, 6.61, 37.59], [-1.53, 2.76, 36.44], [-1.72, 5.25, 35.81], [-4.79, 6.01, 35.57], [-1.36, 2.58, 33.74], [-2.13, 5.65, 33.5], [-4.6, 5.83, 32.82], [-0.79, 4.3, 31.77], [-3.24, 4.48, 30.84], [-4.08, 7.6, 30.83]], "relaxed_positions_A": [[-2.3, 6.9, 7.17], [0.0, 9.2, 7.36], [-2.29, 4.61, 9.59], [-4.61, 6.9, 9.59], [-4.6, 4.6, 9.6], [-4.6, 4.6, 11.84], [-2.3, 6.9, 11.99], [-4.6, 4.6, 15.06], [-2.3, 6.9, 15.21], [-4.6, 6.9, 17.46], [-2.3, 4.6, 17.46], [-2.3, 6.9, 17.46], [-2.3, 6.9, 19.72], [-4.6, 4.6, 19.87], [-2.3, 6.9, 22.94], [-4.6, 4.6, 23.08], [-2.31, 4.6, 25.34], [-4.6, 6.91, 25.34], [-4.6, 4.61, 25.34], [-4.61, 4.62, 27.65], [-2.3, 6.91, 27.6], [-2.3, 11.5, 7.17], [-4.6, 9.2, 7.36], [-2.29, 9.21, 9.59], [-4.61, 11.5, 9.59], [-4.6, 9.21, 9.6], [-4.6, 9.2, 11.84], [-6.9, 6.9, 11.99], [-4.6, 9.2, 15.06], [-6.9, 6.9, 15.21], [-4.6, 11.5, 17.46], [-2.3, 9.2, 17.46], [-6.9, 6.9, 17.46], [-6.9, 6.9, 19.72], [-4.6, 9.2, 19.87], [-6.9, 6.9, 22.94], [-4.6, 9.2, 23.08], [-2.3, 9.22, 25.34], [-4.6, 11.51, 25.34], [-4.6, 9.21, 25.33], [-4.59, 9.21, 27.59], [-6.89, 6.95, 27.68], [2.3, 2.3, 7.17], [-4.6, 13.8, 7.36], [-6.9, 9.21, 9.59], [-0.01, 2.3, 9.59], [-9.2, 9.21, 9.6], [0.0, 0.0, 11.84], [-6.9, 11.5, 11.99], [0.0, 0.0, 15.06], [-6.9, 11.5, 15.21], [0.0, 2.3, 17.46], [-6.9, 9.2, 17.46], [-6.9, 11.5, 17.46], [-6.9, 11.5, 19.72], [0.0, 0.0, 19.87], [-6.9, 11.5, 22.94], [0.0, 0.0, 23.08], [-6.91, 9.21, 25.35], [-0.01, 2.3, 25.34], [4.59, 4.61, 25.34], [4.58, 4.61, 27.65], [-6.91, 11.5, 27.6], [2.3, 6.9, 7.17], [0.0, 4.6, 7.36], [2.31, 4.61, 9.59], [-0.01, 6.9, 9.59], [0.0, 4.6, 9.6], [0.0, 4.6, 11.84], [-2.3, 2.3, 11.99], [0.0, 4.6, 15.06], [-2.3, 2.3, 15.21], [0.0, 6.9, 17.46], [2.3, 4.6, 17.46], [2.3, 6.9, 17.46], [2.3, 6.9, 19.72], [0.0, 4.6, 19.87], [2.3, 6.9, 22.94], [0.0, 4.6, 23.08], [2.29, 4.6, 25.34], [-0.01, 6.91, 25.35], [-0.01, 4.6, 25.33], [-0.01, 4.59, 27.59], [2.25, 6.89, 27.69], [1.75, 4.09, 43.39], [-4.78, 10.62, 43.26], [-7.26, 10.79, 42.43], [-3.43, 9.26, 41.35], [-5.91, 9.44, 40.68], [2.53, 3.31, 40.46], [-3.26, 9.1, 38.61], [-6.33, 9.85, 38.38], [2.69, 3.15, 37.75], [-4.97, 8.5, 36.6], [-5.16, 10.99, 35.97], [0.99, 2.55, 35.75], [-4.82, 8.34, 33.86], [-5.56, 11.4, 33.64], [1.16, 2.38, 33.01], [-4.24, 10.07, 31.89], [-6.7, 10.22, 31.05], [1.73, 4.1, 31.0], [-1.7, 9.84, 43.39], [0.97, 7.17, 43.26], [-1.5, 7.34, 42.43], [2.32, 5.81, 41.35], [-0.16, 5.99, 40.68], [-0.93, 9.06, 40.46], [2.49, 5.65, 38.61], [-0.57, 6.4, 38.38], [-0.76, 8.9, 37.75], [0.78, 5.04, 36.6], [0.59, 7.54, 35.97], [-2.47, 8.3, 35.75], [0.94, 4.9, 33.86], [0.19, 7.94, 33.63], [-2.3, 8.12, 33.01], [1.52, 6.62, 31.88], [-0.94, 6.78, 31.04], [-1.7, 9.81, 31.0], [-0.55, 1.79, 43.39], [-7.08, 8.32, 43.26], [-4.96, 13.09, 42.43], [-5.73, 6.96, 41.35], [-3.61, 11.74, 40.68], [0.22, 1.01, 40.46], [-5.56, 6.8, 38.61], [-4.02, 12.15, 38.38], [0.39, 0.85, 37.75], [-2.67, 10.8, 36.6], [-7.46, 8.69, 35.97], [3.29, 4.85, 35.75], [-2.51, 10.64, 33.85], [-7.86, 9.09, 33.63], [3.46, 4.67, 33.0], [-6.54, 7.76, 31.88], [-4.41, 12.52, 30.96], [-0.53, 1.78, 31.0], [-4.0, 7.54, 43.39], [-1.33, 4.87, 43.26], [-3.81, 5.04, 42.43], [0.02, 3.51, 41.35], [-2.46, 3.69, 40.68], [-3.23, 6.76, 40.46], [0.19, 3.35, 38.61], [-2.87, 4.1, 38.38], [-3.07, 6.6, 37.75], [-1.52, 2.74, 36.6], [-1.71, 5.24, 35.97], [-4.77, 6.0, 35.75], [-1.36, 2.59, 33.85], [-2.12, 5.64, 33.64], [-4.6, 5.82, 33.0], [-0.79, 4.32, 31.89], [-3.24, 4.49, 30.96], [-4.02, 7.55, 31.0]], "largest_force_eV_per_A": 0.049}, "notes_on_the_results": {"warnings": ["TaAs₂ has few states at its Fermi level, which its faces, strain or doping can therefore move, and it's calculated without spin–orbit coupling."]}, "run_times": ["structure search with the learned potential PET-MAD and D3 (156 atoms): 189 s on 16 vCPUs (AMD EPYC).", "r²SCAN+rVV10 potentials and edges of a bulk crystal in our DFT code (7 atoms): 6 s on 16 vCPUs (Intel Xeon).", "HSE06 band edges of a bulk crystal in our DFT code (7 atoms): 10 s on 16 vCPUs (AMD EPYC).", "r²SCAN+rVV10 relaxation of a slab in our DFT code, 3 runs (72 to 156 atoms): 34 to 1,485 s each on 16 vCPUs (AMD EPYC, Intel Xeon).", "r²SCAN+rVV10 single point of a slab in our DFT code (156 atoms): 795 s on 60 vCPUs (Intel Xeon).", "r²SCAN+rVV10 single point of a slab in our DFT code, 2 runs (72 to 84 atoms): 227 to 270 s each on 16 vCPUs (AMD EPYC, Intel Xeon)."]}